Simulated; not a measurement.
{"formula": "LaNi3Pt2", "space_group": "Cmmm", "property": "Bader charges", "method": {"name": "r²SCAN, with Bader's analysis of the density", "program": "our DFT code", "known_error": "In our tests on over 100 crystals, our DFT code's and VASP's mean charges of an element differed by 0.01 e in the median, and by about 0.3 e at most, in perchlorates, where our DFT code's match a calculation with all the electrons."}, "notes": ["A Bader charge is not an oxidation state: in a salt it's usually smaller, and in an alloy it also counts how the atoms share the space.", "Our own script averages the atoms' charges, and gives any maximum of the density on a bond between two like atoms of a non-metal or metalloid to those atoms.", "Electrons between the atoms, as in an electride, count as an atom's unless the density has a maximum there.", "The values leave out spin–orbit coupling.", "The remaining notes are on the crystal's structure and ground state.", "r²SCAN can give a metal moments that are too large, or that the real one lacks, and can choose the wrong order."], "structure": {"cell": {"a": 5.412, "b": 8.687, "c": 4.047}, "sites": [["La", "2a", 0, 0, 0], ["Ni", "2c", 0.5, 0, 0.5], ["Ni", "4i", 0, 0.3488, 0], ["Pt", "4f", 0.25, 0.25, 0.5]], "relaxed_in": "r²SCAN", "starting_structure": "a guess, made by putting other elements into another crystal's structure, and relaxing or resizing it with learned potentials"}, "values": {"mean_charges_e": {"La": 1.64, "Ni": 0.0, "Pt": -0.82}, "mean_basin_volumes_Å3": {"La": 19.4, "Ni": 11.9, "Pt": 20.0}}, "ground_state": {"method": "r²SCAN", "program": "our DFT code", "energy_above_hull_meV_per_atom": 0, "magnetic_order": "ferromagnetic"}, "repeats": [{"of": "Bader's analysis", "report": ["The program critic2 divided VASP's r²SCAN density of our DFT code's structure among the atoms by Bader's method.", "Bader charges, in e, as each element's mean: La +1.64, Ni +0.00 and Pt −0.82."]}], "run_times": {"this_property": ["Our DFT code, r²SCAN single point with Bader charges (6 atoms, 960 k-points, spin-polarised): 2.1 min on 4 vCPUs (AMD EPYC)."]}}